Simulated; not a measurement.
{"property": "nucleation of a metal on a surface: a small cluster, flat against heaped", "metal": "Ag", "atoms": 2, "substrate": "α-cristobalite SiO₂(101) with 2.4 OSiMe₃ and 2.4 OH per nm²", "series": ["Ag clusters on α-cristobalite SiO₂(101) with 2.4 OSiMe₃ and 2.4 OH per nm², by the number of atoms", "Clusters of 2 atoms on α-cristobalite SiO₂(101) with 2.4 OSiMe₃ and 2.4 OH per nm², by the metal", "Clusters of 2 Ag atoms, by the substrate"], "slab": "The slab was cut from the bulk crystal, with two sheets of tetrahedra. Its lowest layers are held at the bulk's places, and their cut bonds are capped with H. Its top was annealed with the learned potential PET-MAD-S 1.6, and r²SCAN+rVV10 then chose among several forms. SiMe₃ took the place of H in half of the silanols. Its cell has 160 atoms. The groups are crowded, and this is one of several ways to place them.", "method": "Plane-wave PAW DFT, with a dipole correction, a 2×2 k-mesh and 0.03 eV of Gaussian smearing, from which the energies are extrapolated to none. r²SCAN+rVV10 (cutoff 570 eV) chose the structures. PBEsol (510 eV) and rev-vdW-DF2 (510 eV) relaxed those again wherever they give a value, with no wider search. All are on r²SCAN+rVV10's lattice. HSE06+D3(BJ) (510 eV) gives single points on r²SCAN+rVV10's structures. In the DFT code each final energy had a search for lower electronic states with collinear spins, which doesn't try every magnetic order. There is no spin–orbit, zero-point or thermal term, and no vibrations were calculated. The free atom is in each method's lowest state, which needn't be the real atom's.", "search": "The learned potentials PET-MAD-S v1.6.0 and PET-OMat-S v1.0.0 (with D3) and a third one relaxed 406 random, grown and altered starts, some of them as deep as the lone adatom, and any that split or came within 4.3 Å of its periodic image was dropped. r²SCAN+rVV10 at 450 eV on a 1×1 k-mesh shifted off Γ began to relax 28 of their low structures, and went on with 10, of which 3 had the full settings. A potential also chose some of the relaxations' steps, but every structure here ends on DFT's own forces (at most 0.06 eV/Å, or 0.08 in the other relaxed methods).", "definitions": "A cluster is heaped if an atom sits on top of others, or stands over 1.2 Å above one and clearly further from the slab, so an upright one counts. Any other is called flat, and can be tilted, puckered or even three-dimensional. Either may be a saddle. One under which a bond of the slab has parted counts apart, as reacted. Reactions, alloying and defects weren't searched for. But for their difference, the energies are of the lower of flat and heaped, and a positive binding is a gain.", "known_errors": "This method missed our own marks against measurements. In r²SCAN+rVV10, dimers' binding on metals had a median error of 47% (0.09 eV; always guessing the measured median gives 34%), too strong in 6 of 14, with the right sign in 10 of 11 changes over 0.1 eV. Lone atoms' binding, nearly all on metals, had a median error of 26% (0.53 eV; always guessing the measured median gives 15%), too strong in 21 of 26, with the right sign in 48 of 62 changes over 0.1 eV. Whether the flat cluster of six is the lower gave the observed wetting in 50 of 59 pairs, and wrongly said 'wets' in 9 and 'does not wet' in 0, while guessing that metals alone are wetted gets 50. No nitride, silica or passivated face was among these. A search of twice the effort from another seed, on 25 random pairs of this sort, ended over 0.1 eV lower for 8 of 129 structures and as much higher for 1 (by at most 1.2 eV, or 11% of that one's binding against free atoms). It found 6 forms that the first hadn't, and missed 3. With a denser mesh (and a metal one layer thicker) or a wider sheet, the binding per atom of 12 clusters of four against free atoms moved by at most 0.09 eV (2%). Heaped less flat moved by at most 0.11 eV (10% of its mean size), but for one case whose new search missed the lowest heap, by 2.0 eV.", "doubts": ["Some of these results are doubtful; see the notes after them."], "note": "Its flat form's atoms differ in height by 0.9 Å, so that form isn't a level layer.", "energies_eV": {"heaped less flat, for the whole cluster (positive if flat is lower)": {"r²SCAN+rVV10": 0.1, "PBEsol": 0.05, "rev-vdW-DF2": -0.01, "HSE06+D3(BJ)": -0.04}, "binding per atom, against lone adatoms": {"r²SCAN+rVV10": 0.97, "PBEsol": 1.08, "rev-vdW-DF2": 0.9, "HSE06+D3(BJ)": 0.77}, "binding of the last atom, against a lone adatom": {"r²SCAN+rVV10": 1.94, "PBEsol": 2.15, "rev-vdW-DF2": 1.81, "HSE06+D3(BJ)": 1.54}, "energy per atom over the bulk metal": {"r²SCAN+rVV10": 1.74, "PBEsol": 1.8, "rev-vdW-DF2": 1.55}, "binding per atom, against free atoms": {"r²SCAN+rVV10": 1.43, "PBEsol": 1.29, "rev-vdW-DF2": 1.21, "HSE06+D3(BJ)": 1.24}}, "agreement_on_the_sign": {"heaped less flat, for the whole cluster (positive if flat is lower)": "too close to tell, as a value is within 0.05 eV of zero", "binding per atom, against lone adatoms": "all 4 methods agree"}, "structures_in_r²SCAN+rVV10": {"surface_cell_ang": [[12.86, 0.0], [-2.05, 12.69]], "flat": {"shape": "a line", "raised_atoms": 0, "distances_between_neighbours_ang": [2.54], "each_atom's_nearest_in_the_slab_ang": ["H 2.27, H 2.46", "H 2.46, O 2.46, H 2.53, O 2.64"], "heights_over_the_clean_slab's_highest_atom_but_H_ang": [-1.02, -1.95], "largest_move_of_a_slab_atom_but_H_ang": 1.17, "bader_charge_e": 0.1, "atoms'_Hirshfeld_moments_muB": [0.0, 0.0], "moment_of_the_cell_muB": 0.0, "highest_filled_and_lowest_empty_level_on_the_mesh_from_the_vacuum_eV": [-4.28, -1.37], "binding_within_the_cluster_lifted_off_and_frozen_eV": 1.78, "binding_of_that_frozen_cluster_to_the_slab_eV": 1.08, "distance_to_its_periodic_image_ang": 10.8, "atoms_from_its_middle_ang": ["Ag -0.36 -1.13 0.46", "Ag 0.36 1.13 -0.46"], "nearest_slab_atoms_ang": ["H -1.11 -3.27 0.43", "H 1.41 -0.96 -1.23", "O 2.03 2.77 -1.21", "H 1.47 2.23 1.53", "H -1.92 -2.68 1.91", "O -1.63 2.12 -1.90", "C -1.97 -3.43 1.11", "H -3.00 -1.01 -0.71", "H 3.26 0.72 -0.50", "H -0.26 3.83 0.51", "H 2.91 0.08 1.10", "O 2.17 -1.12 -1.85", "H -1.90 3.05 -1.80", "H -1.89 3.18 0.72", "O -0.92 0.04 -3.31", "C 2.13 3.10 1.64"]}, "heaped": {"shape": "a line", "raised_atoms": 1, "distances_between_neighbours_ang": [2.54], "each_atom's_nearest_in_the_slab_ang": ["H 2.49, H 2.55", "O 2.37, H 2.45, H 2.64"], "heights_over_the_clean_slab's_highest_atom_but_H_ang": [-0.29, -1.93], "largest_move_of_a_slab_atom_but_H_ang": 0.43, "bader_charge_e": 0.1, "atoms'_Hirshfeld_moments_muB": [0.0, 0.0], "moment_of_the_cell_muB": 0.0, "highest_filled_and_lowest_empty_level_on_the_mesh_from_the_vacuum_eV": [-4.67, -2.05], "binding_within_the_cluster_lifted_off_and_frozen_eV": 1.78, "binding_of_that_frozen_cluster_to_the_slab_eV": 0.98, "distance_to_its_periodic_image_ang": 11.3, "atoms_from_its_middle_ang": ["Ag 0.55 -0.80 0.82", "Ag -0.55 0.80 -0.82"], "nearest_slab_atoms_ang": ["O -1.76 2.26 -2.24", "H -0.43 2.96 0.33", "H -0.03 -3.02 -0.13", "H 1.48 -0.71 -1.56", "H 2.07 1.63 1.20", "O -0.95 0.30 -3.64", "H -2.08 3.15 -2.05", "H -2.48 -2.01 0.71", "Si -1.73 1.69 -3.78", "C 0.06 3.94 0.22", "O 1.96 2.90 -1.62", "H 3.85 0.00 0.67"]}}, "states_in_HSE06+D3(BJ)": {"flat": {"moment_of_the_cell_muB": 0.0, "highest_filled_and_lowest_empty_level_on_the_mesh_from_the_vacuum_eV": [-4.41, -1.06]}, "heaped": {"moment_of_the_cell_muB": 0.0, "highest_filled_and_lowest_empty_level_on_the_mesh_from_the_vacuum_eV": [-4.79, -1.74]}, "clean slab": {"band_edges_from_the_vacuum_on_a_2x2_mesh_through_Gamma_eV": [-7.51, -0.78]}, "D3's_part_of_heaped_less_flat_which_can_jump_with_coordination_eV": 0.13}, "lone_adatom": {"binding_against_the_free_atom_eV": {"r²SCAN+rVV10": 0.46, "PBEsol": 0.22, "rev-vdW-DF2": 0.31, "HSE06+D3(BJ)": 0.48}, "in_r²SCAN+rVV10": {"each_atom's_nearest_in_the_slab_ang": ["O 2.78, H 2.84, O 3.05, H 3.07, H 3.14"], "heights_over_the_clean_slab's_highest_atom_but_H_ang": [-1.72], "largest_move_of_a_slab_atom_but_H_ang": 0.07, "bader_charge_e": 0.07, "atoms'_Hirshfeld_moments_muB": [0.7], "moment_of_the_cell_muB": 1.0, "highest_filled_and_lowest_empty_level_on_the_mesh_from_the_vacuum_eV": [-3.98, -2.85]}}, "free_atom's_unpaired_electrons": {"r²SCAN+rVV10": 1.0, "PBEsol": 1.0, "rev-vdW-DF2": 1.0, "HSE06+D3(BJ)": 1.0}, "bulk_metal_cohesive_energy_eV": {"r²SCAN+rVV10": 3.17, "PBEsol": 3.09, "rev-vdW-DF2": 2.77}, "clean_slab_in_r²SCAN+rVV10": {"band_edges_from_the_vacuum_on_a_2x2_mesh_through_Gamma_eV": [-6.86, -0.93]}, "notes_on_the_results": {"doubts": ["The lone adatom lies 1.7 Å below the slab's highest atom but H, and so in the surface or a hollow of it.", "Under the flat cluster, a slab atom over 4.5 Å away moved by 1.1 Å, so its energy may include a change of the surface itself.", "An atom of the flat cluster lies 1.9 Å below the slab's highest atom but H, and so in the surface or a hollow of it.", "An atom of the heaped cluster lies 1.9 Å below the slab's highest atom but H, and so in the surface or a hollow of it."]}, "run_times": ["relaxations with a learned potential, and not DFT, 6 runs (161 to 162 atoms): 1 to 27 s each on one shared H100.", "search for a cluster's structures on the learned potential PET-MAD-S v1.6.0, 2 runs (161 to 162 atoms): 887 to 1,614 s each on 8 vCPUs (AMD EPYC).", "search for a cluster's structures on the learned potential PET-OMat-S v1.0.0, 2 runs (161 to 162 atoms): 1,142 to 1,211 s each on 8 vCPUs (AMD EPYC, Intel Xeon).", "r²SCAN+rVV10 points of a first look at a cluster, in the DFT code, 7 runs (161 to 162 atoms): 12 to 18 s each on one H100.", "r²SCAN+rVV10 points of a first look at a cluster (first steps chosen on PET-MAD-S v1.6.0, corrected to them), in the DFT code, 14 runs (161 to 162 atoms): 21 to 52 s each on one H100.", "r²SCAN+rVV10 points of a first look at a cluster (first steps chosen on PET-OMat-S v1.0.0, corrected to them), in the DFT code, 15 runs (161 to 162 atoms): 19 to 33 s each on one H100.", "r²SCAN+rVV10 points that relax a cluster (first steps chosen on PET-MAD-S v1.6.0, corrected to them), in the DFT code, 9 runs (161 to 162 atoms): 20 to 39 s each on one H100.", "r²SCAN+rVV10 points that relax a cluster (first steps chosen on PET-OMat-S v1.0.0, corrected to them), in the DFT code, 2 runs (162 atoms): 19 to 23 s each on one H100.", "r²SCAN+rVV10 points that relax a cluster, in the DFT code, 3 runs (161 to 162 atoms): 11 to 15 s each on one H100.", "r²SCAN+rVV10 points that relax a cluster, with the search for lower states (first steps chosen on PET-MAD-S v1.6.0, corrected to them), in the DFT code, 3 runs (162 atoms): 40 to 51 s each on one H100.", "search for a cluster's structures at the lone adatom's depth, on the learned potential PET-MAD-S v1.6.0, 2 runs (162 atoms): 289 to 306 s each on 16 vCPUs (AMD EPYC).", "search for a cluster's structures at the lone adatom's depth, on the learned potential PET-OMat-S v1.0.0, 2 runs (162 atoms): 420 to 684 s each on 16 vCPUs (AMD EPYC).", "PBEsol points that relax a cluster, with the search for lower states (first steps chosen on PET-MAD-S v1.6.0, corrected to them), in the DFT code, 2 runs (162 atoms): 40 to 41 s each on one H100.", "rev-vdW-DF2 points that relax a cluster, with the search for lower states (first steps chosen on PET-MAD-S v1.6.0, corrected to them), in the DFT code, 2 runs (162 atoms): 30 to 42 s each on one H100.", "HSE06+D3(BJ) single point of a cluster on its slab, with the search for lower states, in the DFT code, 3 runs (161 to 162 atoms): 50 to 58 s each on one H100.", "r²SCAN+rVV10 single points of a cluster lifted off its slab, with the search for lower states, in the DFT code, 2 runs (2 atoms): 9 to 10 s each on one H100.", "r²SCAN+rVV10 relaxation of a clean slab (160 atoms): 491 s on 16 vCPUs (Intel Xeon).", "test of whether clusters break a slab's bonds, on the learned potential PET-MAD-S v1.6.0 (164 atoms): 590 s on 4 vCPUs (AMD EPYC).", "test of whether clusters break a slab's bonds, on the learned potential PET-OMat-S v1.0.0 (164 atoms): 547 s on 4 vCPUs (AMD EPYC).", "drawing of a cluster's random starts, 14 runs (161 to 166 atoms): 3 to 4 s each on 4 vCPUs (AMD EPYC).", "r²SCAN+rVV10 points that relax a cluster, with the search for lower states, in the DFT code, 2 runs (161 atoms): 21 s each on one H100.", "PBEsol relaxation of a clean slab, 2 runs (160 atoms): 266 to 339 s each on 16 vCPUs (Intel Xeon).", "PBEsol points that relax a cluster, with the search for lower states, in the DFT code (161 atoms): 38 s on one H100.", "rev-vdW-DF2 relaxation of a clean slab, 2 runs (160 atoms): 228 to 1,029 s each on 16 vCPUs (AMD EPYC, Intel Xeon).", "rev-vdW-DF2 points that relax a cluster, with the search for lower states, in the DFT code (161 atoms): 29 s on one H100.", "r²SCAN+rVV10 single point of a clean slab, with the search for lower states, in the DFT code (160 atoms): 132 s on 16 vCPUs (AMD EPYC).", "r²SCAN+rVV10 states of a free atom in the DFT code (1 atoms): 38 s on 8 vCPUs (AMD EPYC).", "r²SCAN+rVV10 relaxation of a bulk metal in the DFT code (1 atoms): 9 s on 8 vCPUs (AMD EPYC).", "r²SCAN+rVV10 single point of a clean slab, for its band edges, in the DFT code (160 atoms): 9 s on one H200.", "PBEsol single point of a clean slab, with the search for lower states, in the DFT code (160 atoms): 150 s on 16 vCPUs (AMD EPYC).", "PBEsol states of a free atom in the DFT code (1 atoms): 12 s on 8 vCPUs (AMD EPYC).", "PBEsol relaxation of a bulk metal in the DFT code (1 atoms): 8 s on 8 vCPUs (AMD EPYC).", "rev-vdW-DF2 single point of a clean slab, with the search for lower states, in the DFT code (160 atoms): 121 s on 16 vCPUs (AMD EPYC).", "rev-vdW-DF2 states of a free atom in the DFT code (1 atoms): 23 s on 8 vCPUs (AMD EPYC).", "rev-vdW-DF2 relaxation of a bulk metal in the DFT code (1 atoms): 9 s on 8 vCPUs (AMD EPYC).", "HSE06+D3(BJ) single point of a clean slab, with the search for lower states, in the DFT code (160 atoms): 59 s on one H200.", "HSE06+D3(BJ) states of a free atom in the DFT code (1 atoms): 24 s on 8 vCPUs (AMD EPYC).", "HSE06+D3(BJ) single point of a clean slab, for its band edges, in the DFT code (160 atoms): 12 s on one H200."]}